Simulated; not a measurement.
{"formula": "FrBi(CO3)2", "space_group": "C2/c", "property": "effective masses", "method": {"name": "r²SCAN without spin–orbit coupling or phonons, as the bare bands' conductivity masses, averaged over each edge's carriers at 300 K", "program": "The DFT code and BoltzTraP2 26.3.1"}, "notes": ["A carrier's mass is the harmonic mean over directions.", "The distance to the next band is the least at one k-point, among the states within 0.1 eV of the edge.", "Spin–orbit coupling on its heavy atoms can change the masses markedly.", "Coordinates of k are in the reciprocal axes of the conventional cell.", "The remaining notes are on the crystal's structure and ground state.", "Nearly all the compounds of Fr from which the hull is built are copies of like elements' compounds, so a missing competing phase is likelier than usual.", "With spin–orbit coupling a gap in r²SCAN is usually too narrow, so it needn't be nearer the real one than the gap without."], "caution": "Some of these results are doubtful; see the notes after them.", "structure": {"cell": {"a": 9.476, "b": 9.767, "c": 7.53, "beta": 111.44}, "sites": [["Fr", "4e", 0, 0.1008, 0.25], ["Bi", "4e", 0, 0.5834, 0.25], ["C", "8f", 0.2106, 0.3849, 0.2466], ["O", "8f", 0.0736, 0.3953, 0.1108], ["O", "8f", 0.197, 0.2056, 0.7523], ["O", "8f", 0.2362, 0.4778, 0.3783]], "relaxed_in": "r²SCAN", "starting_structure": "a guess, made by putting other elements into another crystal's structure, with its cell estimated from like compounds, by learned potentials and a fit to DFT's volumes"}, "values": {"electron_mass_mₑ": 3.2, "electron_masses_by_direction_mₑ": {"at 8° from [10−1]": 2.4, "along b": 3.8, "at 22° from [101]": 3.8}, "electron_density_of_states_mass_mₑ": 6.7, "effective_density_of_conduction_states_at_300_K_per_cm3": 4.3e+20, "conduction_bottom_at": "zone-boundary point k = (0.5, 0.5, 0)", "distance_to_the_next_conduction_band_eV": 0.08, "hole_mass_mₑ": 11, "hole_masses_by_direction_mₑ": {"at 5° from c": 7.0, "at 5° from the normal to the bc plane": 11, "along b": 36}, "hole_density_of_states_mass_mₑ": 11, "effective_density_of_valence_states_at_300_K_per_cm3": 8.8e+20, "valence_top_at": "near k = (0.78, 0.04, −0.15)", "distance_to_the_next_valence_band_eV": 0.0}, "ground_state": {"method": "r²SCAN", "program": "dft", "energy_above_hull_meV_per_atom": 0, "magnetic_order": "none"}, "notes_on_the_results": {"notes": ["The remaining notes are on the crystal's structure and ground state.", "Without spin–orbit coupling, a wide gap in r²SCAN of an oxide of Bi is typically within about 10% of the measured edge of absorption."], "on_the_method": {"known_error": "We have no test on bands as narrow as its electrons' and holes', whose masses depend strongly on the functional, and whose real carriers often hop as small polarons."}}, "run_times": {"this_property": ["r²SCAN single point with band energies, 5 runs (20 atoms, 36 k-points): from 19 s (bands at 55 k-points) to 64 s (bands at 320 k-points) on 16 vCPUs (Intel Xeon), summing to 3.7 min.", "r²SCAN single point with band energies (20 atoms, 36 k-points, bands at 1 k-point): 26 s on 4 vCPUs (Intel Xeon).", "BoltzTraP2, band interpolation and Boltzmann transport (20 atoms, 7 bands, 563 irreducible k-points): 8 s on 4 vCPUs (AMD EPYC).", "Together these used 62 vCPU-minutes."]}}